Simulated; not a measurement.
{"formula": "YBO2Te", "space_group": "Cmc2_1", "property": "phonon spectrum", "method": {"name": "harmonic phonons by finite displacements in r²SCAN", "program": "The DFT code for the forces and phonopy 4.13 for the interpolation, with our own scripts for the force constants and sums", "known_error": "In our tests of r²SCAN on insulators without moments, the highest optical frequency at Γ, without any longitudinal shift, was typically 1.3% from the measured one (91 crystals) and the entropy at 298 K 1.2% (62), with nine in ten within about 6 and 4%, but one soft polar mode was 30% too low."}, "notes": ["The force constants are from frozen waves at 6 distinct wavevectors, on a superlattice that is at least 8 Å across.", "The LO–TO splitting is from Born charges and ε∞ found by perturbation theory with r²SCAN.", "The optical frequencies at Γ are without the shift of the longitudinal modes.", "The sums over the modes are given whether or not the crystal survives to each temperature, and leave out anharmonicity and thermal expansion.", "An instability between the calculated wavevectors could be missed, as could a weak one to a uniform strain.", "The Debye temperature is that of a Debye spectrum with the same mean frequency, and can lie far from the usual one, which rests on the sound waves.", "The dispersion's lines are in the reciprocal axes of the conventional cell, and run from Γ up to the wave that doubles the primitive cell. A point with * is interpolated, which is least sure for the lowest branches, and can make a real mode imaginary. At ζ = 0 the longitudinal modes have their shift for that direction. On a superlattice under 10 Å across, a low mode with * can be off by half or more, as one was in our test of HfVGe.", "Wavevectors q are in the reciprocal axes of the conventional cell. After ≡ comes the shortest equivalent one.", "The values leave out spin–orbit coupling.", "The remaining notes are on the crystal's structure and ground state.", "The gap in r²SCAN is typically 20 to 30% too narrow, by our tests."], "caution": "Some of these results are doubtful; see the notes after them.", "values": {"has_imaginary_modes": null, "highest_frequency_cm-1": 1566, "optical_frequencies_at_gamma_cm-1": [67, 71, 89, 89, 92, 129, 138, 155, 158, 165, 178, 182, 184, 211, 250, 358, 440, 631, 684, 690, 728, 753, 1112, 1216, 1236, 1452, 1484], "highest_longitudinal_frequency_at_gamma_cm-1": 1566, "frequencies_at_zone_boundary_cm-1": {"q = (1, 0, 0) ≡ (0, 1, 0)": [8, 53, 54, 58, 65, 79, 82, 92, 124, 132, 154, 159, 165, 178, 183, 201, 215, 274, 361, 439, 631, 685, 690, 728, 754, 1111, 1216, 1237, 1487, 1560], "q = (1/2, 1/2, 0)": [37, 41, 62, 81, 85, 87, 116, 124, 130, 140, 146, 150, 166, 180, 205, 212, 225, 262, 359, 439, 633, 685, 698, 727, 753, 1111, 1216, 1235, 1453, 1483], "q = (1, 0, 1/2) ≡ (0, 1, 1/2)": [61, 61, 83, 83, 93, 93, 109, 109, 142, 142, 154, 154, 171, 171, 190, 190, 287, 287, 485, 485, 572, 572, 664, 664, 940, 940, 1316, 1316, 1466, 1466], "q = (0, 0, 1/2)": [63, 63, 83, 83, 93, 93, 109, 109, 144, 144, 155, 155, 175, 175, 188, 188, 285, 285, 483, 483, 572, 572, 664, 664, 941, 941, 1316, 1316, 1464, 1464], "q = (1/2, 1/2, 1/2)": [81, 81, 88, 88, 106, 106, 132, 132, 141, 141, 147, 147, 183, 183, 198, 198, 285, 285, 482, 482, 571, 571, 666, 666, 939, 939, 1314, 1314, 1464, 1464]}, "dispersion_cm-1": {"(ζ, 0, 0)": {"ζ = 0": [0, 0, 0, 67, 71, 89, 91, 92, 129, 138, 158, 165, 175, 178, 184, 211, 241, 250, 358, 440, 631, 684, 699, 728, 753, 1112, 1216, 1236, 1452, 1484], "ζ = 1/2*": [38, 41, 62, 74, 87, 92, 117, 127, 130, 135, 143, 152, 166, 181, 207, 212, 224, 262, 359, 439, 633, 685, 698, 727, 753, 1111, 1216, 1235, 1453, 1483], "ζ = 1": [8, 53, 54, 58, 65, 79, 82, 92, 124, 132, 154, 159, 165, 178, 183, 201, 215, 274, 361, 439, 631, 685, 690, 728, 754, 1111, 1216, 1237, 1487, 1560]}, "(0, ζ, 0)": {"ζ = 0": [0, 0, 0, 67, 71, 89, 89, 92, 129, 144, 155, 158, 165, 178, 182, 184, 211, 292, 358, 440, 631, 684, 690, 728, 753, 1112, 1216, 1237, 1484, 1566], "ζ = 1/2*": [6, 30, 35, 65, 68, 85, 88, 91, 127, 137, 155, 159, 165, 178, 182, 193, 213, 284, 359, 440, 631, 685, 690, 728, 753, 1111, 1216, 1237, 1485, 1563], "ζ = 1": [8, 53, 54, 58, 65, 79, 82, 92, 124, 132, 154, 159, 165, 178, 183, 201, 215, 274, 361, 439, 631, 685, 690, 728, 754, 1111, 1216, 1237, 1487, 1560]}, "(0, 0, ζ)": {"ζ = 0": [0, 0, 0, 67, 71, 89, 92, 103, 129, 138, 155, 158, 165, 178, 182, 184, 243, 250, 375, 440, 631, 690, 695, 728, 760, 1112, 1236, 1260, 1452, 1486], "ζ = 1/4*": [37, 60, 70, 75, 83, 90, 97, 117, 136, 154, 158, 158, 159, 168, 183, 190, 257, 304, 376, 461, 614, 642, 676, 683, 843, 1038, 1286, 1294, 1448, 1480], "ζ = 1/2": [63, 63, 83, 83, 93, 93, 109, 109, 144, 144, 155, 155, 175, 175, 188, 188, 285, 285, 483, 483, 572, 572, 664, 664, 941, 941, 1316, 1316, 1464, 1464]}}, "density_of_states": {"bin_width_cm-1": 100, "percent_of_modes": [20, 31, 9, 3, 5, 2, 10, 2, 2, 2, 2, 1, 4, 2, 6, 0]}, "mean_frequency_cm-1": 446, "mean_frequency_by_element_cm-1": {"Y": 151, "B": 919, "O": 532, "Te": 97}, "debye_temperature_of_the_mean_frequency_K": 856, "widest_gap_cm-1": 130, "branch_groups": [{"branches": 18, "range_cm-1": [0, 310], "kinetic_energy_percent": {"Te": 33, "Y": 33, "O": 29}}, {"branches": 2, "range_cm-1": [358, 489], "kinetic_energy_percent": {"O": 86, "B": 13}}, {"branches": 4, "range_cm-1": [566, 728], "kinetic_energy_percent": {"O": 53, "B": 47}}, {"branches": 2, "range_cm-1": [752, 1112], "kinetic_energy_percent": {"O": 84, "B": 16}}, {"branches": 2, "range_cm-1": [1216, 1318], "kinetic_energy_percent": {"B": 62, "O": 38}}, {"branches": 2, "range_cm-1": [1448, 1566], "kinetic_energy_percent": {"B": 73, "O": 27}}], "zero_point_energy_meV_per_atom": 83.0, "vibrational_free_energy_meV_per_atom": {"50 K": 82, "100 K": 79, "200 K": 66, "298 K": 44, "600 K": -55, "1000 K": -238}, "vibrational_entropy_J_per_K_mol_atoms": {"50 K": 2.9, "100 K": 8.6, "200 K": 17.7, "298 K": 24.2, "600 K": 38.0, "1000 K": 49.5}, "isochoric_heat_capacity_J_per_K_mol_atoms": {"50 K": 5.6, "100 K": 10.8, "200 K": 15.2, "298 K": 17.6, "600 K": 21.6, "1000 K": 23.5}, "isochoric_specific_heat_at_298_K_J_per_g_K": 0.34, "mean_on_site_force_constant_N_per_m": {"Y": 140, "B": 673, "O": 418, "Te": 81}, "rms_displacement_along_one_axis_at_298_K_Å": null, "rms_displacement_along_one_axis_at_0_K_Å": null, "rms_displacement_by_axis_at_298_K_Å": null}, "structure": {"cell": {"a": 6.101, "b": 16.483, "c": 4.229}, "sites": [["Y", "4a", 0, 0.1783, 0], ["B", "4a", 0, 0.0403, 0.4151], ["O", "4a", 0, 0.0308, 0.0871], ["O", "4a", 0, 0.1164, 0.5153], ["Te", "4a", 0, 0.3227, 0.5057]], "relaxed_in": "r²SCAN", "starting_structure": "a guess, made by putting other elements into another crystal's structure, and relaxing or resizing it with learned potentials"}, "ground_state": {"method": "r²SCAN", "program": "dft", "energy_above_hull_meV_per_atom": 0, "magnetic_order": "none"}, "notes_on_the_results": {"notes": ["The mode of 8 cm⁻¹ at the zone-boundary point q = (1, 0, 0) ≡ (0, 1, 0) is within the calculation's noise of zero, and so might be imaginary.", "The zone's boundary is listed only where a wave doubles the cell. The softest mode there has 53% of its kinetic energy on Te and 40% on Y, and moves the atoms mostly along a.", "A mode at Γ or on the zone's boundary is too soft, beside the calculation's noise, to be sure of its frequency or that it's real, so the displacements are unsettled and may be far off, and the sums at 50 to 200 K are less sure than the rest."]}, "run_times": {"this_property": ["r²SCAN single point, 21 runs (10 atoms, 144 k-points): 24 to 31 s each on 4 vCPUs (AMD EPYC), summing to 9.7 min.", "r²SCAN single point, 60 runs (20 atoms, 72 k-points): 11 to 26 s each on 16 vCPUs (AMD EPYC), summing to 16 min.", "r²SCAN DFPT permittivity and Born charges with their ground state (10 atoms, 80 k-points, further k-points of its own for the field's response): 26 s on 16 vCPUs (AMD EPYC).", "phonopy, phonon spectrum and thermal properties from given force constants (10 atoms): 3 s on 4 vCPUs (AMD EPYC).", "phonopy, phonon density of states from given force constants (10 atoms): 3 s on 4 vCPUs (AMD EPYC).", "phonopy, phonon dispersion from given force constants (10 atoms): 2 s on 4 vCPUs (AMD EPYC).", "Together these used 5.0 vCPU-hours."]}}